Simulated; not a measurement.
{"material": "F-43m YNiSb(100) on P2₁/c La₂SiO₅(010)", "family": "junctions of semiconductors and insulators", "design": {"substrate": "La2SiO5", "film": "YNiSb", "fit": 1}, "method": "One abrupt interface between two stoichiometric slabs in vacuum, at 0 K, with the film strained to the substrate. Indices are on the axes of each space group's standard setting. Each crystal was relaxed beforehand in r²SCAN+rVV10 in VASP. The learned potential PET-MAD ranked its faces and endings, and with D3 chose the arrangement, and but for magnetic metals and some other magnets set the film's thinning and inner displacements and each slab's far face, which DFT holds as they are. r²SCAN+rVV10 in our DFT code (PAW, 480 eV, dipole correction) relaxed up to 6 Å on each side of the interface, and the same atoms of each slab alone, for up to three pairs of endings. The values are those of the pair with the highest work of separation less the cost of its two cuts, which is the potential's less what the bare slabs gain in DFT. Band edges are those of the unstrained bulk crystals in HSE06, plus any spin–orbit shift from r²SCAN in VASP, lined up by the atoms' potentials in each slab's middle, and followed to the interface along any field there.", "check_against_measurements": {"summary": "The valence offsets were compared with published measurements on 103 pairs, whatever face was measured, and the conduction offsets on 40, many of them derived from measured gaps. They were 0.91 and 0.93 eV off (root mean square). Half of the valence offsets were within 0.38 eV, but 19 missed by over 1 eV, and the worst by 3.9 eV. Sorted afterwards, those with a face that is said to be made neutral by a partly filled plane, or with a warning of a field, did no better than predicting no change, and those with a gap of over 6 eV were about 1.2 eV off. The work and the dipole are unchecked. About a fifth of the library was added after this comparison: most of its magnets, ordered alloys and semimetals, every crystal of over 24 atoms, and those with Pr, Nd or a noble gas.", "properties": {"valence offset": {"bar": "missed, with a mean error in a change of 0.92 eV, against a bar of 0.35 and 1.76 for predicting no change", "least_change_taken_as_resolved": "0.95 eV"}, "conduction offset": {"bar": "missed, with a mean error in a change of 0.70 eV, against a bar of 0.35 and 1.42 for predicting no change", "least_change_taken_as_resolved": "0.95 eV"}}}, "known_limit": "Our DFT code often warns that a k-mesh, which is shifted off Γ, lacks the crystal's symmetry. For 107 bulk crystals with that warning, the HSE06 gaps were within 0.1 eV of VASP's. Its effect on the slabs is untested.", "warnings": ["Only those faces of La₂SiO₅ that have small cells were tried, so it may have one of lower energy.", "Nothing tests how far the two crystals would react in time, or whether this interface could be grown. Other faces, endings or oxygen contents can give very different values."], "caution": "Some of these results are doubtful; see the notes after them.", "substrate": {"formula": "La2SiO5", "space_group": "P2_1/c", "lattice_lengths_A": [9.279, 7.502, 7.012], "face": "(010)", "cells_in_the_ending": 1, "outer_planes_before_relaxing": "O, La₂O₂ at 0.8 Å, SiO at 1.3 Å, O at 1.6 Å", "on_the_relaxed_bare_face": "each element's outermost atom lies at a depth of 0.0 Å for O, 0.9 Å for La and 1.2 Å for Si", "hse06_gap_eV": 6.24, "r2scan_rvv10_gap_without_spin_orbit_coupling_eV": 5.07, "spin_orbit_coupling_included": true, "bare_ionisation_energy_eV": 6.88, "bare_electron_affinity_eV": 0.64}, "film": {"formula": "YNiSb", "space_group": "F-43m", "lattice_lengths_A": [6.312, 6.312, 6.312], "face": "(100)", "cells_in_the_ending": 2, "outer_planes_before_relaxing": "Ni, Y₂Sb₂ at 1.6 Å", "on_the_relaxed_bare_face": "each element's outermost atom lies at a depth of 0.0 Å for Ni, 1.0 Å for Sb and 1.0 Å for Y", "note": "The lattice lengths are the unstrained crystal's, and the bare levels the strained film's.", "hse06_gap_eV": 0.4, "r2scan_rvv10_gap_without_spin_orbit_coupling_eV": 0.4, "spin_orbit_coupling_included": true, "bare_ionisation_energy_eV": 3.88, "bare_electron_affinity_eV": 3.48}, "fit": "6 cells of YNiSb(100) on 2 of La₂SiO₅(010), with [011] along [100], in 123.3 Å² and 286 atoms; the film is strained by +4.0% and −0.8% in the plane and −0.5% along its normal", "values": {"valence_offset_eV": 3.89, "conduction_offset_eV": -1.95, "work_of_separation_J_per_m2": 0.9, "shortest_distance_across_A": 1.91, "interface_dipole_eV": 0.9, "alignment": "straddling (type I), with the lower conduction edge in YNiSb and the higher valence edge in YNiSb"}, "standard_errors": {}, "definitions": {"valence_offset_eV": "The film's valence edge less the substrate's.", "conduction_offset_eV": "The film's conduction edge less the substrate's.", "work_of_separation_J_per_m2": "The energy to part the interface into two relaxed slabs, with the film still strained.", "shortest_distance_across_A": "The shortest distance between an atom of the substrate and one of the film.", "interface_dipole_eV": "How far joining raises the film's levels against the substrate's, from where a common vacuum level puts them."}, "search": ["the learned potential PET-MAD, with D3's dispersion, relaxed 32 placings, and has a work of separation of 0.98 J/m² for this one", "La₂SiO₅ ends, before relaxing and in one cell of its face, in O, La₂O₂ at 0.8 Å, SiO at 1.3 Å, O at 1.6 Å", "YNiSb(100) is made neutral by a partly filled outer plane, and ends, before relaxing and in 2 cells of its face, in Ni, Y₂Sb₂ at 1.6 Å"], "other_endings": [], "bonding": "shortest distance across 1.91 Å (Ni–O, the film's atom first); contacts within 1.17 times their covalent radii and 0.7 Å of both atoms' shortest: Ni–O 2.4 per nm² at 1.91–2.04 Å, Y–O 1.6 per nm² at 2.28–2.29 Å, Ni–Si 0.8 per nm² at 2.71 Å, Ni–La 0.8 per nm² at 2.73 Å, Sb–La 2.4 per nm² at 3.73–3.97 Å, Y–La 2.4 per nm² at 3.79–4.05 Å", "structure": {"cell_A": [[-2.962, 8.794, 0.0], [-14.023, 0.0, 0.0], [0.0, 0.0, 56.0]], "symbols": "O La O O La Si O O O O Si La O O La O O La O O La Si O O O O Si La O O La O O La O O La Si O O O O Si La O O La O O La O O La Si O O O O Si La O O La O O La O O La Si O O O O Si La O O La O O La O O La Si O O O O Si La O O La O O La O O La Si O O O O Si La O O La O O La O O La Si O O O O Si La O O La O O La O O La Si O O O O Si La O O La O O La O O La Si O O O O Si La O O La O Ni Y Sb Y Sb Ni Ni Y Sb Y Sb Ni Ni Y Sb Y Sb Ni Ni Y Sb Y Sb Ni Ni Y Sb Y Sb Ni Ni Y Sb Y Sb Ni Ni Y Sb Y Sb Ni Ni Y Sb Y Sb Ni Ni Y Sb Y Sb Ni Ni Y Sb Y Sb Ni Ni Y Sb Y Sb Ni Ni Y Sb Y Sb Ni Ni Y Sb Y Sb Ni Ni Y Sb Y Sb Ni Ni Y Sb Y Sb Ni Ni Y Sb Y Sb Ni Ni Y Sb Y Sb Ni Ni Y Sb Y Sb Ni Ni Y Sb Y Sb Ni Ni Y Sb Y Sb Ni Ni Y Sb Y Sb Ni", "substrate_atoms": 160, "positions_from_the_learned_potential_A": [[-7.29, 3.74, 7.58], [-6.09, 5.48, 8.62], [-14.21, 1.08, 8.36], [-5.99, 7.81, 8.37], [-8.11, 8.63, 8.42], [-7.39, 2.65, 8.73], [-8.26, 6.3, 8.81], [-3.75, 5.42, 9.16], [-6.21, 3.13, 9.79], [-1.72, 2.62, 9.73], [-2.46, 6.11, 9.88], [-1.85, 0.14, 10.06], [-4.22, 0.94, 10.18], [-9.67, 7.7, 10.29], [-3.92, 3.39, 10.57], [-2.1, 5.21, 11.18], [-5.68, 5.25, 11.21], [-7.49, 3.4, 11.94], [-6.06, 7.77, 12.07], [-0.67, 1.0, 12.1], [-5.44, 0.08, 12.12], [-5.89, 6.2, 12.49], [-5.29, 2.57, 12.55], [-2.82, 3.19, 12.81], [-7.14, 5.59, 13.35], [-4.66, 6.22, 13.6], [-4.1, 2.63, 13.66], [-4.57, 8.69, 14.01], [-9.31, 7.8, 14.02], [-3.9, 1.05, 14.07], [-2.47, 5.37, 14.23], [-4.34, 3.58, 14.93], [-7.84, 3.58, 14.97], [-5.97, 5.37, 15.67], [-0.39, 1.05, 15.83], [-5.81, 7.8, 15.87], [-8.07, 8.69, 15.89], [-7.6, 2.63, 16.24], [-8.17, 6.22, 16.29], [-3.64, 5.59, 16.54], [-6.34, 3.2, 17.1], [-1.8, 2.58, 17.35], [-2.37, 6.17, 17.41], [-1.9, 0.1, 17.76], [-4.17, 0.99, 17.77], [-9.58, 7.74, 17.82], [-4.0, 3.42, 17.98], [-2.13, 5.21, 18.68], [-5.64, 5.21, 18.72], [-7.51, 3.42, 19.42], [-6.07, 7.74, 19.58], [-0.66, 0.99, 19.62], [-5.41, 0.1, 19.64], [-5.88, 6.17, 19.99], [-5.31, 2.58, 20.04], [-2.83, 3.2, 20.29], [-7.17, 5.63, 20.83], [-4.67, 6.21, 21.1], [-4.09, 2.59, 21.14], [-4.53, 8.72, 21.55], [-9.35, 7.77, 21.51], [-3.89, 1.02, 21.55], [-2.48, 5.37, 21.71], [-4.34, 3.52, 22.42], [-7.8, 3.48, 22.31], [-6.03, 5.36, 23.03], [-14.38, 1.22, 23.29], [-5.76, 7.81, 23.46], [-8.06, 8.62, 23.44], [-7.54, 2.63, 23.66], [-8.25, 6.13, 23.71], [-3.71, 5.56, 23.88], [-6.37, 3.39, 24.48], [-1.75, 2.61, 24.92], [-2.68, 6.34, 24.88], [-1.94, 0.24, 25.25], [-4.09, 1.05, 25.09], [-9.58, 7.65, 25.32], [-4.07, 3.28, 25.1], [-3.11, 5.79, 26.35], [-14.3, 3.74, 7.58], [-13.11, 5.48, 8.62], [-7.19, 1.08, 8.36], [-13.0, 7.81, 8.37], [-15.13, 8.63, 8.42], [-14.4, 2.65, 8.73], [-15.27, 6.3, 8.81], [-10.76, 5.42, 9.16], [-13.22, 3.13, 9.79], [-8.73, 2.62, 9.73], [-9.47, 6.11, 9.88], [-8.86, 0.14, 10.06], [-11.23, 0.94, 10.18], [-2.66, 7.7, 10.29], [-10.93, 3.39, 10.57], [-9.12, 5.21, 11.18], [-12.69, 5.25, 11.21], [-14.5, 3.4, 11.94], [-13.08, 7.77, 12.07], [-7.68, 1.0, 12.1], [-12.45, 0.08, 12.12], [-12.9, 6.2, 12.49], [-12.31, 2.57, 12.55], [-9.83, 3.19, 12.81], [-14.15, 5.59, 13.35], [-11.68, 6.22, 13.6], [-11.11, 2.63, 13.66], [-11.58, 8.69, 14.01], [-16.33, 7.8, 14.02], [-10.91, 1.05, 14.07], [-9.48, 5.37, 14.23], [-11.35, 3.58, 14.93], [-14.85, 3.58, 14.97], [-12.98, 5.37, 15.67], [-7.41, 1.05, 15.83], [-12.82, 7.8, 15.87], [-15.08, 8.69, 15.89], [-14.61, 2.63, 16.24], [-15.18, 6.22, 16.29], [-10.65, 5.59, 16.54], [-13.35, 3.2, 17.1], [-8.82, 2.58, 17.35], [-9.38, 6.17, 17.41], [-8.91, 0.1, 17.76], [-11.18, 0.99, 17.77], [-16.59, 7.74, 17.82], [-11.01, 3.42, 17.98], [-9.14, 5.21, 18.68], [-12.65, 5.21, 18.72], [-14.52, 3.42, 19.42], [-13.09, 7.74, 19.58], [-7.67, 0.99, 19.62], [-12.42, 0.1, 19.64], [-12.89, 6.17, 19.99], [-12.32, 2.58, 20.04], [-9.84, 3.2, 20.29], [-14.16, 5.61, 20.85], [-11.7, 6.23, 21.13], [-11.1, 2.61, 21.15], [-11.56, 8.74, 21.52], [-16.31, 7.78, 21.58], [-10.92, 1.04, 21.58], [-9.51, 5.38, 21.63], [-11.31, 3.57, 22.43], [-14.88, 3.73, 22.58], [-13.07, 5.42, 23.13], [-7.25, 1.03, 23.37], [-12.74, 7.84, 23.5], [-15.15, 8.7, 23.52], [-14.56, 2.76, 23.84], [-15.25, 6.2, 24.12], [-10.75, 5.56, 24.13], [-13.21, 3.37, 24.54], [-8.87, 2.43, 24.59], [-9.39, 6.08, 24.88], [-8.82, 0.12, 25.26], [-11.06, 0.93, 25.32], [-2.89, 7.93, 24.95], [-10.89, 3.29, 25.13], [-9.03, 5.02, 26.04], [-15.85, 7.11, 48.42], [-2.33, 2.02, 47.29], [-15.12, 4.94, 47.38], [-4.03, 6.34, 47.29], [-5.26, 3.41, 47.38], [-4.66, 8.58, 45.77], [-3.18, 4.18, 45.78], [-13.63, 0.5, 44.19], [-3.93, 6.37, 44.2], [-15.12, 4.91, 44.19], [-2.43, 1.98, 44.2], [-15.86, 7.11, 42.67], [-6.01, 5.64, 42.67], [-2.44, 1.97, 41.06], [-15.11, 4.91, 41.08], [-3.92, 6.37, 41.06], [-13.63, 0.51, 41.08], [-4.66, 8.57, 39.53], [-3.18, 4.17, 39.53], [-5.27, 3.44, 37.92], [-3.92, 6.37, 37.94], [-15.11, 4.91, 37.92], [-2.44, 1.97, 37.94], [-15.86, 7.11, 36.38], [-6.01, 5.64, 36.38], [-2.44, 1.97, 34.78], [-15.11, 4.91, 34.8], [-3.92, 6.37, 34.78], [-13.63, 0.51, 34.8], [-4.66, 8.57, 33.24], [-3.18, 4.17, 33.24], [-5.28, 3.47, 31.64], [-3.95, 6.38, 31.62], [-6.76, 7.82, 31.62], [-2.43, 1.96, 31.72], [-15.87, 7.09, 30.15], [-6.03, 5.65, 29.97], [-2.42, 1.9, 28.67], [-15.04, 4.83, 28.65], [-3.86, 6.48, 28.38], [-5.26, 3.47, 28.52], [-3.09, 4.1, 27.45], [-4.53, 1.25, 48.42], [-8.0, 4.95, 47.29], [-6.76, 7.87, 47.38], [-6.72, 0.48, 47.29], [-10.92, 6.35, 47.38], [-7.36, 2.71, 45.77], [-8.84, 7.11, 45.78], [-5.27, 3.43, 44.19], [-6.63, 0.51, 44.2], [-6.75, 7.84, 44.19], [-8.1, 4.91, 44.2], [-4.53, 1.24, 42.67], [-11.67, 8.57, 42.67], [-8.1, 4.91, 41.06], [-6.75, 7.84, 41.08], [-6.62, 0.51, 41.06], [-5.27, 3.44, 41.08], [-7.36, 2.71, 39.53], [-8.84, 7.11, 39.53], [-10.93, 6.37, 37.92], [-6.62, 0.51, 37.94], [-6.75, 7.84, 37.92], [-8.1, 4.91, 37.94], [-4.53, 1.24, 36.38], [-11.67, 8.57, 36.38], [-8.1, 4.91, 34.78], [-6.75, 7.84, 34.8], [-6.62, 0.51, 34.78], [-5.27, 3.44, 34.8], [-7.36, 2.71, 33.24], [-8.84, 7.11, 33.24], [-10.93, 6.37, 31.64], [-6.63, 0.51, 31.69], [-9.45, 2.0, 31.64], [-8.09, 4.92, 31.55], [-4.54, 1.25, 30.19], [-11.7, 8.57, 30.15], [-8.18, 4.87, 28.12], [-6.78, 7.81, 28.42], [-6.62, 0.65, 28.61], [-10.98, 6.47, 28.48], [-8.97, 7.44, 27.19], [-10.19, 4.18, 48.42], [-13.66, 7.88, 47.29], [-9.46, 2.01, 47.38], [-12.39, 3.41, 47.29], [-13.62, 0.48, 47.38], [-13.02, 5.64, 45.77], [-11.54, 1.25, 45.78], [-10.93, 6.37, 44.19], [-12.29, 3.44, 44.2], [-9.45, 1.98, 44.19], [-13.76, 7.84, 44.2], [-10.19, 4.17, 42.67], [-14.37, 2.71, 42.67], [-13.76, 7.84, 41.06], [-9.45, 1.97, 41.08], [-12.28, 3.44, 41.06], [-10.93, 6.37, 41.08], [-13.02, 5.64, 39.53], [-11.54, 1.24, 39.53], [-13.63, 0.51, 37.92], [-12.28, 3.44, 37.94], [-9.45, 1.97, 37.92], [-13.76, 7.84, 37.94], [-10.19, 4.17, 36.38], [-14.37, 2.71, 36.38], [-13.76, 7.84, 34.78], [-9.45, 1.97, 34.8], [-12.28, 3.44, 34.78], [-10.93, 6.37, 34.8], [-13.02, 5.64, 33.24], [-11.54, 1.24, 33.24], [-13.63, 0.49, 31.67], [-12.26, 3.44, 31.69], [-15.12, 4.91, 31.7], [-13.77, 7.84, 31.69], [-10.15, 4.2, 30.02], [-14.34, 2.69, 30.21], [-13.8, 7.73, 28.59], [-9.51, 1.95, 28.5], [-12.33, 3.46, 28.61], [-13.6, 0.56, 28.51], [-11.54, 1.11, 27.14]], "relaxed_positions_A": [[-7.29, 3.74, 7.58], [-6.09, 5.48, 8.62], [-14.21, 1.08, 8.36], [-5.99, 7.81, 8.37], [-8.11, 8.63, 8.42], [-7.39, 2.65, 8.73], [-8.26, 6.3, 8.81], [-3.75, 5.42, 9.16], [-6.21, 3.13, 9.79], [-1.72, 2.62, 9.73], [-2.46, 6.11, 9.88], [-1.85, 0.14, 10.06], [-4.22, 0.94, 10.18], [-9.67, 7.7, 10.29], [-3.92, 3.39, 10.57], [-2.1, 5.21, 11.18], [-5.68, 5.25, 11.21], [-7.49, 3.4, 11.94], [-6.06, 7.77, 12.07], [-0.67, 1.0, 12.1], [-5.44, 0.08, 12.12], [-5.89, 6.2, 12.49], [-5.29, 2.57, 12.55], [-2.82, 3.19, 12.81], [-7.14, 5.59, 13.35], [-4.66, 6.22, 13.6], [-4.1, 2.63, 13.66], [-4.57, 8.69, 14.01], [-9.31, 7.8, 14.02], [-3.9, 1.05, 14.07], [-2.47, 5.37, 14.23], [-4.34, 3.58, 14.93], [-7.84, 3.58, 14.97], [-5.97, 5.37, 15.67], [-0.39, 1.05, 15.83], [-5.81, 7.8, 15.87], [-8.07, 8.69, 15.89], [-7.6, 2.63, 16.24], [-8.17, 6.22, 16.29], [-3.64, 5.59, 16.54], [-6.34, 3.2, 17.1], [-1.8, 2.58, 17.35], [-2.37, 6.17, 17.41], [-1.9, 0.1, 17.76], [-4.17, 0.99, 17.77], [-9.58, 7.74, 17.82], [-4.0, 3.42, 17.98], [-2.13, 5.21, 18.68], [-5.64, 5.21, 18.72], [-7.51, 3.42, 19.42], [-6.07, 7.74, 19.58], [-0.66, 0.99, 19.62], [-5.41, 0.1, 19.64], [-5.88, 6.17, 19.99], [-5.31, 2.58, 20.04], [-2.83, 3.2, 20.29], [-7.17, 5.62, 20.82], [-4.67, 6.21, 21.09], [-4.09, 2.59, 21.15], [-4.53, 8.72, 21.58], [-9.35, 7.77, 21.49], [-3.89, 1.02, 21.56], [-2.48, 5.37, 21.72], [-4.32, 3.53, 22.42], [-7.8, 3.5, 22.28], [-6.03, 5.37, 23.02], [-14.37, 1.22, 23.3], [-5.77, 7.8, 23.47], [-8.06, 8.62, 23.46], [-7.54, 2.64, 23.63], [-8.25, 6.13, 23.71], [-3.71, 5.56, 23.86], [-6.36, 3.4, 24.45], [-1.75, 2.62, 24.94], [-2.69, 6.33, 24.89], [-1.95, 0.25, 25.3], [-4.09, 1.08, 25.07], [-9.6, 7.66, 25.3], [-4.06, 3.3, 25.1], [-3.13, 5.75, 26.34], [-14.3, 3.74, 7.58], [-13.11, 5.48, 8.62], [-7.19, 1.08, 8.36], [-13.0, 7.81, 8.37], [-15.13, 8.63, 8.42], [-14.4, 2.65, 8.73], [-15.27, 6.3, 8.81], [-10.76, 5.42, 9.16], [-13.22, 3.13, 9.79], [-8.73, 2.62, 9.73], [-9.47, 6.11, 9.88], [-8.86, 0.14, 10.06], [-11.23, 0.94, 10.18], [-2.66, 7.7, 10.29], [-10.93, 3.39, 10.57], [-9.12, 5.21, 11.18], [-12.69, 5.25, 11.21], [-14.5, 3.4, 11.94], [-13.08, 7.77, 12.07], [-7.68, 1.0, 12.1], [-12.45, 0.08, 12.12], [-12.9, 6.2, 12.49], [-12.31, 2.57, 12.55], [-9.83, 3.19, 12.81], [-14.15, 5.59, 13.35], [-11.68, 6.22, 13.6], [-11.11, 2.63, 13.66], [-11.58, 8.69, 14.01], [-16.33, 7.8, 14.02], [-10.91, 1.05, 14.07], [-9.48, 5.37, 14.23], [-11.35, 3.58, 14.93], [-14.85, 3.58, 14.97], [-12.98, 5.37, 15.67], [-7.41, 1.05, 15.83], [-12.82, 7.8, 15.87], [-15.08, 8.69, 15.89], [-14.61, 2.63, 16.24], [-15.18, 6.22, 16.29], [-10.65, 5.59, 16.54], [-13.35, 3.2, 17.1], [-8.82, 2.58, 17.35], [-9.38, 6.17, 17.41], [-8.91, 0.1, 17.76], [-11.18, 0.99, 17.77], [-16.59, 7.74, 17.82], [-11.01, 3.42, 17.98], [-9.14, 5.21, 18.68], [-12.65, 5.21, 18.72], [-14.52, 3.42, 19.42], [-13.09, 7.74, 19.58], [-7.67, 0.99, 19.62], [-12.42, 0.1, 19.64], [-12.89, 6.17, 19.99], [-12.32, 2.58, 20.04], [-9.84, 3.2, 20.29], [-14.16, 5.6, 20.84], [-11.7, 6.23, 21.13], [-11.1, 2.61, 21.16], [-11.56, 8.73, 21.53], [-16.31, 7.79, 21.57], [-10.92, 1.04, 21.59], [-9.51, 5.37, 21.65], [-11.31, 3.58, 22.43], [-14.89, 3.74, 22.59], [-13.07, 5.42, 23.14], [-7.23, 1.05, 23.32], [-12.75, 7.84, 23.51], [-15.15, 8.7, 23.54], [-14.56, 2.76, 23.85], [-15.25, 6.21, 24.14], [-10.74, 5.55, 24.11], [-13.21, 3.38, 24.55], [-8.86, 2.43, 24.56], [-9.4, 6.09, 24.88], [-8.82, 0.13, 25.29], [-11.07, 0.93, 25.3], [-2.92, 7.92, 24.95], [-10.87, 3.29, 25.13], [-9.07, 5.05, 26.08], [-15.86, 7.1, 48.43], [-2.34, 2.0, 47.3], [-15.13, 4.92, 47.39], [-4.03, 6.32, 47.3], [-5.27, 3.4, 47.39], [-4.67, 8.56, 45.78], [-3.18, 4.16, 45.79], [-13.63, 0.49, 44.2], [-3.93, 6.35, 44.21], [-15.12, 4.9, 44.2], [-2.44, 1.96, 44.21], [-15.86, 7.09, 42.68], [-6.02, 5.62, 42.68], [-2.44, 1.96, 41.07], [-15.12, 4.89, 41.09], [-3.93, 6.35, 41.07], [-13.64, 0.49, 41.09], [-4.67, 8.55, 39.54], [-3.19, 4.16, 39.54], [-5.28, 3.42, 37.93], [-3.93, 6.35, 37.95], [-15.12, 4.89, 37.93], [-2.44, 1.96, 37.95], [-15.86, 7.09, 36.39], [-6.02, 5.62, 36.39], [-2.44, 1.96, 34.79], [-15.12, 4.89, 34.81], [-3.93, 6.35, 34.79], [-13.64, 0.49, 34.81], [-4.67, 8.55, 33.25], [-3.19, 4.16, 33.25], [-5.28, 3.46, 31.64], [-3.95, 6.36, 31.62], [-6.76, 7.79, 31.61], [-2.45, 1.94, 31.74], [-15.87, 7.08, 30.16], [-6.04, 5.63, 29.99], [-2.41, 1.86, 28.7], [-15.02, 4.81, 28.65], [-3.88, 6.45, 28.38], [-5.25, 3.43, 28.51], [-3.07, 4.08, 27.52], [-4.53, 1.23, 48.43], [-8.0, 4.93, 47.3], [-6.77, 7.86, 47.39], [-6.73, 0.46, 47.3], [-10.93, 6.33, 47.39], [-7.37, 2.7, 45.78], [-8.85, 7.1, 45.79], [-5.27, 3.42, 44.2], [-6.63, 0.49, 44.21], [-6.76, 7.83, 44.2], [-8.1, 4.89, 44.21], [-4.54, 1.23, 42.68], [-11.68, 8.55, 42.68], [-8.11, 4.89, 41.07], [-6.76, 7.82, 41.09], [-6.63, 0.49, 41.07], [-5.28, 3.42, 41.09], [-7.37, 2.69, 39.54], [-8.85, 7.09, 39.54], [-10.94, 6.35, 37.93], [-6.63, 0.49, 37.95], [-6.76, 7.82, 37.93], [-8.11, 4.89, 37.95], [-4.54, 1.23, 36.39], [-11.68, 8.55, 36.39], [-8.11, 4.89, 34.79], [-6.76, 7.82, 34.81], [-6.63, 0.49, 34.79], [-5.28, 3.42, 34.81], [-7.37, 2.69, 33.25], [-8.85, 7.09, 33.25], [-10.93, 6.35, 31.65], [-6.63, 0.5, 31.7], [-9.46, 1.98, 31.65], [-8.1, 4.9, 31.56], [-4.55, 1.24, 30.22], [-11.71, 8.55, 30.18], [-8.2, 4.86, 28.17], [-6.79, 7.79, 28.39], [-6.62, 0.63, 28.61], [-11.0, 6.45, 28.51], [-9.02, 7.41, 27.21], [-10.19, 4.17, 48.43], [-13.66, 7.87, 47.3], [-9.47, 1.99, 47.39], [-12.39, 3.39, 47.3], [-13.63, 0.47, 47.39], [-13.03, 5.63, 45.78], [-11.55, 1.23, 45.79], [-10.94, 6.35, 44.2], [-12.3, 3.42, 44.21], [-9.46, 1.97, 44.2], [-13.76, 7.82, 44.21], [-10.2, 4.16, 42.68], [-14.38, 2.69, 42.68], [-13.77, 7.82, 41.07], [-9.46, 1.96, 41.09], [-12.29, 3.42, 41.07], [-10.94, 6.35, 41.09], [-13.03, 5.62, 39.54], [-11.55, 1.23, 39.54], [-13.64, 0.49, 37.93], [-12.29, 3.42, 37.95], [-9.46, 1.96, 37.93], [-13.77, 7.82, 37.95], [-10.2, 4.16, 36.39], [-14.38, 2.69, 36.39], [-13.77, 7.82, 34.79], [-9.46, 1.96, 34.81], [-12.29, 3.42, 34.79], [-10.94, 6.35, 34.81], [-13.03, 5.62, 33.25], [-11.55, 1.23, 33.25], [-13.63, 0.47, 31.67], [-12.27, 3.42, 31.7], [-15.13, 4.9, 31.7], [-13.77, 7.83, 31.69], [-10.19, 4.17, 30.08], [-14.34, 2.67, 30.23], [-13.81, 7.72, 28.58], [-9.49, 1.93, 28.49], [-12.32, 3.44, 28.63], [-13.62, 0.53, 28.49], [-11.52, 1.08, 27.16]], "largest_force_eV_per_A": 0.028}, "notes_on_the_results": {"warnings": ["YNiSb's bare levels, and so the dipole, are those of its partly filled plane, and may be far from a real surface's. So may the line-up, where the crystals hardly bond."]}, "run_times": ["structure search with the learned potential PET-MAD and D3 (286 atoms): 738 s on 16 vCPUs (AMD EPYC).", "r²SCAN+rVV10 potentials and edges of a bulk crystal in our DFT code, 2 runs (3 to 32 atoms): 7 to 19 s each on 16 vCPUs (Intel Xeon).", "HSE06 band edges of a bulk crystal in our DFT code (32 atoms): 12 s on 60 vCPUs (AMD EPYC).", "HSE06 band edges of a bulk crystal in our DFT code (3 atoms): 7 s on 16 vCPUs (AMD EPYC).", "r²SCAN+rVV10 relaxation of a slab in our DFT code, 3 runs (126 to 286 atoms): 166 to 2,043 s each on 16 vCPUs (AMD EPYC, Intel Xeon).", "r²SCAN+rVV10 single point of a slab in our DFT code (286 atoms): 460 s on 60 vCPUs (AMD EPYC).", "r²SCAN+rVV10 single point of a slab in our DFT code, 2 runs (126 to 160 atoms): 171 to 244 s each on 16 vCPUs (AMD EPYC)."]}